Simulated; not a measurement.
{"formula": "MgTa6C3S6", "space_group": "C2/m", "property": "orbital make-up of the electronic states", "method": {"name": "r²SCAN, with Löwdin's projections of the states", "program": "our DFT code", "known_error": "In our tests on 61 crystals, our DFT code and VASP agreed within 0.05 eV on a centre and 1 point on a share nine times in ten, but another choice of orbitals often changes a share by 10 to 60% of itself, and typically moves a centre by 0.1 eV, or by 0.3 for an early metal's d and 0.7 for a metal's p."}, "notes": ["Our DFT code projects the states on free atoms' orbitals, made orthogonal by Löwdin's method, and our own script averages over energy, so counts and shares are approximate.", "A shell's centre is the mean energy of the middle 80% of its filled states, over all its element's atoms, and its marks are the means around their 10% and 90% points. Its count includes its share of the bonds, so a formally empty shell has one too.", "Energies are from the Fermi level, and states are counted down to −17 eV. A shell may have gaps between its marks, so its centre is a mean and needn't be a level. Weight in a distant band can pull a mark far out, and the centre too.", "Densities of states are of both spins, and are converged to about 5%, except beside narrow peaks and in dips. Those at the Fermi level are averaged over about 0.1 eV, so beside a steep edge they take in its tail.", "The rest of the states lies in shells that aren't named, such as most elements' outer s, or in no orbital, as between the atoms. Most metals' empty p shells aren't projected on, so their neighbours' counts and shares take in part of that weight.", "These states are calculated without spin–orbit coupling, which would split Ta 5d."], "values": {"filled_shells": {"Ta 5d": {"electrons_per_atom": 3.8, "centre_eV": null, "lower_mark_eV": null, "upper_mark_eV": -1.0}, "C 2p": {"electrons_per_atom": 3.4, "centre_eV": -5.18, "lower_mark_eV": -7.2, "upper_mark_eV": -2.8}, "S 3p": {"electrons_per_atom": 4.7, "centre_eV": -4.28, "lower_mark_eV": -6.5, "upper_mark_eV": -2.2}}, "states_at_the_fermi_level_per_eV_per_atom": 0.23, "mean_states_per_eV_per_atom_in_ranges_from_the_fermi_level": {"−1.5 to 0 eV": 0.22, "−0.3 to 0 eV": 0.22, "0 to 0.3 eV": 0.24, "0 to 1.5 eV": 0.24}, "shares_at_the_fermi_level_percent": {"Ta 5d": 71, "S 3p": 20, "C 2p": 4, "the rest": 4}, "states_at_the_fermi_level_per_eV_per_atom_of_its_element": {"Ta 5d": 0.43, "C 2p": 0.053, "S 3p": 0.12}}, "structure": {"cell": {"a": 5.751, "b": 9.971, "c": 9.093, "beta": 102.18}, "sites": [["Mg", "2a", 0, 0, 0], ["Ta", "4i", 0.1245, 0, 0.3749], ["Ta", "8j", 0.1238, 0.3334, 0.3721], ["C", "2d", 0, 0.5, 0.5], ["C", "4h", 0, 0.1678, 0.5], ["S", "4i", 0.2721, 0, 0.8113], ["S", "8j", 0.2303, 0.1674, 0.1892]], "relaxed_in": "r²SCAN", "starting_structure": "a guess, made by putting other elements into another crystal's structure, and relaxing or resizing it with learned potentials"}, "ground_state": {"method": "r²SCAN", "program": "our DFT code", "energy_above_hull_meV_per_atom": 0, "magnetic_order": "none"}, "notes_on_the_results": {"notes": ["Part of Ta 5d lies far down, among the s bands, which pull its lower mark down to −10.7 eV, and can pull its centre too, which comes out at −4.56 eV, so neither is given as a value.", "Within 1.5 eV of the Fermi level the density of states, per eV and atom and averaged over about 0.1 eV, is highest (0.28) at −1.00 eV. Within 1.5 eV of the Fermi level it is lowest (0.16) at −0.75 eV."]}, "run_times": {"this_property": ["Our DFT code, r²SCAN single point with density of states (16 atoms, 196 k-points, 1,568-point k-mesh for the density of states): 66 s on 16 vCPUs (AMD EPYC)."]}}